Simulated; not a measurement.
{"formula": "Zr5CoBi3", "space_group": "P6_3/mcm", "property": "altermagnetism and spin splitting", "method": {"name": "r²SCAN", "program": "dft", "known_error": "Its classing of a given order agreed with a second analysis for all 137 antiferromagnets in our tests, so it is as sure as the calculated order and structure."}, "notes": ["The values leave out spin–orbit coupling.", "The remaining notes are on the crystal's structure and ground state.", "r²SCAN can give a metal moments that are too large, or that the real one lacks, and can choose the wrong order."], "caution": "The crystal's structure or ground state is in some doubt; see the notes after the results.", "values": {"is_altermagnet": false, "largest_spin_moment_within_a_sphere_μB": 1.26, "best_other_order_less_best_altermagnet_meV_per_magnetic_atom": -15}, "structure": {"cell": {"a": 8.796, "c": 5.89}, "sites": [["Zr", "4d", "1/3", "2/3", 0], ["Zr", "6g", 0.2442, 0, 0.25], ["Co", "2b", 0, 0, 0], ["Bi", "6g", 0.6074, 0, 0.25]], "relaxed_in": "r²SCAN", "starting_structure": "a guess, made by putting other elements into another crystal's structure, and relaxing or resizing it with learned potentials"}, "ground_state": {"method": "r²SCAN", "program": "dft", "energy_above_hull_meV_per_atom": 0, "magnetic_order": "antiferromagnetic", "kind_of_order_is_decided_in_this_method": false}, "notes_on_the_results": {"notes": ["In the calculated order, spins are parallel out to 5.89 Å, and opposed in 2/3 of the Co–Co pairs at 8.80 Å and in none at 8.83 Å. The real crystal's pattern can be another.", "It isn't an altermagnet, since a translation takes one spin's atoms to the other's, which makes the two spins' bands the same at every k-point. Of the orders that were searched, the best altermagnet lies 15 meV per Co higher.", "The remaining notes are on the crystal's structure and ground state.", "The magnetic order is undecided, since the lowest states are too close to rank with confidence."]}}